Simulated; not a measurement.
{"formula": "LaAt2Br", "space_group": "Cmcm", "property": "Bader charges", "method": {"name": "r²SCAN+rVV10, with Bader's analysis of the density", "program": "our DFT code", "known_error": "In our tests on over 100 crystals, our DFT code's and VASP's mean charges of an element differed by 0.01 e in the median, and by about 0.3 e at most, in perchlorates, where our DFT code's match a calculation with all the electrons."}, "notes": ["A Bader charge is not an oxidation state: in a salt it's usually smaller, and in an alloy it also counts how the atoms share the space.", "Our own script averages the atoms' charges, and gives any maximum of the density on a bond between two like atoms of a non-metal or metalloid to those atoms.", "The values leave out spin–orbit coupling.", "The remaining notes are on the crystal's structure and ground state.", "Nearly all the compounds of At from which the hull is built are copies of like elements' compounds, so a missing competing phase is likelier than usual.", "Spin–orbit coupling, left out unless a result names it, is strong in At. In our r²SCAN tests it raised four astatides' formation energies by 0.2 eV per At atom, lowered KAtF₄'s by as much, and narrowed the astatides' gaps by up to 0.9 eV.", "The gap in r²SCAN+rVV10 is typically 20 to 30% too narrow, by our tests.", "With spin–orbit coupling a gap in r²SCAN+rVV10 is usually too narrow, so it needn't be nearer the real one than the gap without."], "values": {"mean_charges_e": {"La": 1.85, "At": -0.58, "Br": -0.69}, "mean_basin_volumes_Å3": {"La": 22.8, "At": 48.1, "Br": 38.2}}, "structure": {"cell": {"a": 4.374, "b": 14.086, "c": 10.214}, "sites": [["La", "4c", 0, 0.2391, 0.25], ["At", "8f", 0, 0.136, 0.563], ["Br", "4c", 0, 0.5964, 0.25]], "relaxed_in": "r²SCAN+rVV10", "starting_structure": "a guess, made by putting other elements into another crystal's structure, with its cell estimated from like compounds, by learned potentials and a fit to DFT's volumes"}, "ground_state": {"method": "r²SCAN+rVV10", "program": "our DFT code", "energy_above_hull_meV_per_atom": 12, "magnetic_order": "none"}, "run_times": {"this_property": ["Our DFT code, r²SCAN+rVV10 single point with Bader charges (8 atoms, 144 k-points): 40 s on 4 vCPUs (Intel Xeon)."]}}